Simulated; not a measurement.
{"material": "Pnnm CaCl₂(110) on I-42d SiO₂(100)", "family": "junctions of semiconductors and insulators", "design": {"substrate": "SiO2 I-42d", "film": "CaCl2", "fit": 1}, "method": "One abrupt interface between two stoichiometric slabs in vacuum, at 0 K, with the film strained to the substrate. Indices are on the axes of each space group's standard setting. Each crystal was relaxed beforehand in r²SCAN+rVV10 in VASP. The learned potential PET-MAD ranked its faces and endings, and with D3 chose the arrangement, and but for magnetic metals and some other magnets set the film's thinning and inner displacements and each slab's far face, which DFT holds as they are. r²SCAN+rVV10 in our DFT code (PAW, 480 eV, dipole correction) relaxed up to 6 Å on each side of the interface, and the same atoms of each slab alone, for up to three pairs of endings. The values are those of the pair with the highest work of separation less the cost of its two cuts, which is the potential's less what the bare slabs gain in DFT. That pair's bare substrate is then looked up in a table, made once beforehand, of the slabs that this library's calculations relaxed for the same cut of that face. The lowest in the same cell and on the same k-mesh is taken, unless one on another mesh, or in a smaller cell that tiles this one, is clearly lower. Any with more paired anions is passed over. The table's slab is run as it stands, in this cell and on this k-mesh, and here it's 1.06 J/m² lower than the search's own. So the work of separation, the substrate's bare levels and the dipole are that slab's. The bare film is the search's own, and may not be its lowest. The field that carries the joined cell's band edges to the interface is still fitted with the search's own slab. Band edges are those of the unstrained bulk crystals in HSE06, plus any spin–orbit shift, lined up by the atoms' potentials in each slab's middle, and followed to the interface along any field there.", "check_against_measurements": {"summary": "The valence offsets were compared with published measurements on 103 pairs, whatever face was measured, and the conduction offsets on 40, many of them derived from measured gaps. They were 0.91 and 0.93 eV off (root mean square). Half of the valence offsets were within 0.38 eV, but 19 missed by over 1 eV, and the worst by 3.9 eV. Sorted afterwards, those with a face that is said to be made neutral by a partly filled plane, or with a warning of a field, did no better than predicting no change, and those with a gap of over 6 eV were about 1.2 eV off. The work and the dipole are unchecked. About a fifth of the library was added after this comparison: most of its magnets, ordered alloys and semimetals, every crystal of over 24 atoms, and those with Pr, Nd or a noble gas.", "properties": {"valence offset": {"bar": "missed, with a mean error in a change of 0.92 eV, against a bar of 0.35 and 1.76 for predicting no change", "least_change_taken_as_resolved": "0.95 eV"}, "conduction offset": {"bar": "missed, with a mean error in a change of 0.70 eV, against a bar of 0.35 and 1.42 for predicting no change", "least_change_taken_as_resolved": "0.95 eV"}}}, "known_limit": "Our DFT code often warns that a k-mesh, which is shifted off Γ, lacks the crystal's symmetry. For 107 bulk crystals with that warning, the HSE06 gaps were within 0.1 eV of VASP's. Its effect on the slabs is untested.", "warnings": ["Nothing tests how far the two crystals would react in time, or whether this interface could be grown. Other faces, endings or oxygen contents can give very different values."], "caution": "Some of these results are doubtful; see the notes after them.", "substrate": {"formula": "SiO2", "space_group": "I-42d", "lattice_lengths_A": [4.886, 4.886, 7.298], "face": "(100)", "cells_in_the_ending": 1, "outer_planes_before_relaxing": "O, O at 0.7 Å, Si₂ at 1.2 Å, O at 1.7 Å (the cut goes through a plane of O₂, and leaves it partly filled, with O)", "on_the_relaxed_bare_face": "each element's outermost atom lies at a depth of 0.0 Å for O and 1.2 Å for Si", "hse06_gap_eV": 7.83, "r2scan_rvv10_gap_without_spin_orbit_coupling_eV": 6.53, "spin_orbit_coupling_included": false, "bare_ionisation_energy_eV": 9.82, "bare_electron_affinity_eV": 1.99}, "film": {"formula": "CaCl2", "space_group": "Pnnm", "lattice_lengths_A": [6.204, 6.471, 4.142], "face": "(110)", "cells_in_the_ending": 1, "outer_planes_before_relaxing": "Cl, Ca₂Cl at 1.7 Å, Cl at 2.1 Å", "on_the_relaxed_bare_face": "each element's outermost atom lies at a depth of 0.0 Å for Cl and 1.6 Å for Ca", "note": "The lattice lengths are the unstrained crystal's, and the bare levels the strained film's.", "hse06_gap_eV": 7.05, "r2scan_rvv10_gap_without_spin_orbit_coupling_eV": 6.0, "spin_orbit_coupling_included": false, "bare_ionisation_energy_eV": 8.82, "bare_electron_affinity_eV": 1.78}, "fit": "3 cells of CaCl₂(110) on 3 of SiO₂(100), with [1-10] along [011], in 107.0 Å² and 234 atoms; the film is strained by +0.5% and −4.5% in the plane and +0.7% along its normal", "values": {"valence_offset_eV": 1.64, "conduction_offset_eV": 0.86, "work_of_separation_J_per_m2": 0.6, "shortest_distance_across_A": 2.06, "interface_dipole_eV": 0.64, "alignment": "staggered (type II), with the lower conduction edge in SiO₂ and the higher valence edge in CaCl₂"}, "standard_errors": {}, "definitions": {"valence_offset_eV": "The film's valence edge less the substrate's.", "conduction_offset_eV": "The film's conduction edge less the substrate's.", "work_of_separation_J_per_m2": "The energy to part the interface into two relaxed slabs, with the film still strained.", "shortest_distance_across_A": "The shortest distance between an atom of the substrate and one of the film.", "interface_dipole_eV": "How far joining raises the film's levels against the substrate's, from where a common vacuum level puts them."}, "search": ["the learned potential PET-MAD, with D3's dispersion, relaxed 32 placings, and has a work of separation of 1.66 J/m² for this one, against its own bare slabs", "SiO₂ ends, before relaxing and in one cell of its face, in O, O at 0.7 Å, Si₂ at 1.2 Å, O at 1.7 Å (the cut goes through a plane of O₂, and leaves it partly filled, with O)", "CaCl₂ ends, before relaxing and in one cell of its face, in Cl, Ca₂Cl at 1.7 Å, Cl at 2.1 Å"], "other_endings": [], "bonding": "shortest distance across 2.06 Å (Cl–Si, the film's atom first); contacts within 1.17 times their covalent radii and 0.7 Å of both atoms' shortest: Cl–Si 2.8 per nm² at 2.06–2.13 Å, Ca–O 5.6 per nm² at 2.16–2.75 Å", "structure": {"cell_A": [[4.886, 7.298, 0.0], [-9.771, 7.298, 0.0], [0.0, 0.0, 56.0]], "symbols": "O O Si Si O O O O Si Si O O O O Si Si O O O O Si Si O O O O Si Si O O O O Si Si O O O O Si Si O O O O Si Si O O O O Si Si O O O O Si Si O O O O Si Si O O O O Si Si O O O O Si Si O O O O Si Si O O O O Si Si O O O O Si Si O O O O Si Si O O O O Si Si O O O O Si Si O O O O Si Si O O O O Si Si O O O O Si Si O O O O Si Si O O O O Si Si O O Cl Cl Ca Ca Cl Cl Cl Cl Ca Ca Cl Cl Cl Cl Ca Ca Cl Cl Cl Cl Ca Ca Cl Cl Cl Cl Ca Ca Cl Cl Cl Cl Ca Ca Cl Cl Cl Cl Ca Ca Cl Cl Cl Cl Ca Ca Cl Cl Cl Cl Ca Ca Cl Cl Cl Cl Ca Ca Cl Cl Cl Cl Ca Ca Cl Cl Cl Cl Ca Ca Cl Cl Cl Cl Ca Ca Cl Cl Cl Cl Ca Ca Cl Cl Cl Cl Ca Ca Cl Cl", "substrate_atoms": 144, "positions_from_the_learned_potential_A": [[-0.8, 8.05, 7.32], [-3.82, 10.04, 7.99], [-5.05, 8.93, 8.37], [-2.72, 10.58, 8.95], [-1.26, 10.05, 9.1], [-3.02, 11.89, 9.77], [-4.34, 8.31, 9.75], [-6.03, 6.36, 10.43], [-7.28, 5.53, 10.98], [-4.84, 7.34, 10.94], [-8.48, 6.47, 11.47], [-0.53, 8.21, 12.18], [-1.92, 11.85, 12.17], [-3.66, 10.03, 12.88], [-0.0, 9.12, 13.4], [-2.44, 10.95, 13.4], [-1.22, 10.03, 13.93], [-2.97, 11.86, 14.63], [-4.36, 8.21, 14.63], [-6.11, 6.39, 15.32], [-2.44, 12.77, 15.85], [-4.89, 7.3, 15.85], [-3.66, 13.68, 16.37], [-0.53, 8.21, 17.07], [-1.92, 11.86, 17.07], [-3.66, 10.03, 17.76], [-0.0, 9.12, 18.29], [-2.44, 10.95, 18.29], [-1.22, 10.03, 18.82], [-2.97, 11.86, 19.51], [-4.36, 8.21, 19.51], [-6.11, 6.39, 20.21], [-2.44, 12.77, 20.73], [-4.89, 7.3, 20.73], [-8.55, 6.4, 21.26], [-0.46, 8.28, 21.94], [-2.01, 11.87, 22.02], [-3.6, 9.92, 22.86], [0.09, 9.21, 23.13], [-2.42, 10.94, 23.29], [-1.13, 10.07, 23.74], [-2.89, 11.81, 24.57], [-4.65, 7.82, 24.15], [-6.22, 6.26, 25.71], [-2.63, 12.6, 25.96], [-4.93, 7.19, 25.58], [-3.93, 13.61, 26.2], [-2.66, 11.76, 27.31], [-5.68, 8.05, 7.32], [1.07, 2.74, 7.99], [-0.17, 1.63, 8.37], [2.17, 3.28, 8.95], [-6.15, 10.05, 9.1], [1.86, 4.59, 9.77], [0.54, 1.02, 9.75], [3.74, 6.36, 10.43], [2.49, 5.53, 10.98], [-9.73, 7.34, 10.94], [1.29, 6.47, 11.47], [-5.41, 8.21, 12.18], [2.97, 4.55, 12.17], [1.22, 2.74, 12.88], [-4.89, 9.12, 13.4], [-7.33, 10.95, 13.4], [-6.11, 10.03, 13.93], [1.92, 4.56, 14.63], [0.53, 0.91, 14.63], [3.66, 6.39, 15.32], [2.44, 5.47, 15.85], [0.0, 0.0, 15.85], [1.22, 6.39, 16.37], [-5.41, 8.21, 17.07], [2.97, 4.56, 17.07], [1.22, 2.74, 17.76], [-4.89, 9.12, 18.29], [-7.33, 10.95, 18.29], [-6.11, 10.03, 18.82], [1.92, 4.56, 19.51], [0.53, 0.91, 19.51], [3.66, 6.39, 20.21], [2.44, 5.47, 20.73], [0.0, 0.0, 20.73], [1.22, 6.39, 21.26], [-5.46, 8.33, 21.82], [2.91, 4.61, 22.03], [1.26, 2.69, 22.66], [-4.93, 9.06, 23.14], [-7.33, 10.93, 23.24], [-6.07, 10.03, 23.71], [1.89, 4.33, 24.59], [0.5, 0.81, 24.3], [3.57, 6.21, 24.92], [2.44, 5.33, 25.76], [4.73, 7.18, 25.42], [1.21, 6.37, 26.08], [2.97, 4.73, 27.14], [-0.8, 0.76, 7.32], [1.07, 10.04, 7.99], [-0.17, 8.93, 8.37], [-2.72, 3.28, 8.95], [-1.26, 2.75, 9.1], [-3.02, 4.59, 9.77], [0.54, 8.31, 9.75], [-1.14, 6.36, 10.43], [-2.4, 5.53, 10.98], [0.04, 7.34, 10.94], [-3.59, 6.47, 11.47], [-0.53, 0.91, 12.18], [-1.92, 4.55, 12.17], [1.22, 10.03, 12.88], [-0.0, 1.82, 13.4], [-2.44, 3.65, 13.4], [-1.22, 2.74, 13.93], [-2.97, 4.56, 14.63], [0.53, 8.21, 14.63], [-1.22, 6.39, 15.32], [-2.44, 5.47, 15.85], [-0.0, 7.3, 15.85], [-3.66, 6.39, 16.37], [-0.53, 0.91, 17.07], [-1.92, 4.56, 17.07], [1.22, 10.03, 17.76], [-0.0, 1.82, 18.29], [-2.44, 3.65, 18.29], [-1.22, 2.74, 18.82], [-2.97, 4.56, 19.51], [0.53, 8.21, 19.51], [-1.22, 6.39, 20.21], [-2.44, 5.47, 20.73], [-0.0, 7.3, 20.73], [-3.67, 6.38, 21.28], [-0.56, 0.94, 21.92], [-1.84, 4.61, 21.96], [-3.63, 2.92, 22.67], [-0.0, 1.83, 23.13], [-2.36, 3.75, 23.22], [-1.18, 2.75, 23.7], [-2.74, 4.71, 24.44], [0.74, 8.28, 24.29], [-1.27, 6.83, 25.12], [-2.28, 5.64, 25.7], [0.17, 7.4, 25.49], [-3.63, 6.47, 26.13], [-1.64, 4.92, 26.93], [-2.72, 11.86, 48.68], [-6.15, 10.28, 47.69], [-5.46, 7.76, 46.87], [-4.67, 12.63, 47.07], [-8.09, 7.6, 46.43], [-3.3, 11.06, 45.21], [-5.16, 8.11, 44.24], [-8.46, 6.75, 42.84], [-2.97, 11.43, 42.48], [-7.03, 8.99, 42.48], [-5.61, 11.24, 42.13], [-5.56, 7.58, 40.68], [-2.71, 11.77, 39.78], [-5.92, 10.55, 38.33], [-5.31, 7.93, 37.98], [-4.49, 12.8, 37.97], [-7.95, 7.75, 37.62], [-3.01, 11.39, 36.17], [-5.05, 8.28, 35.27], [-8.26, 7.06, 33.82], [-2.76, 11.74, 33.47], [-6.83, 9.3, 33.46], [-5.41, 11.55, 33.11], [-5.52, 7.61, 31.85], [-2.73, 12.17, 30.71], [-5.51, 10.49, 29.66], [-5.36, 7.8, 29.24], [-4.51, 12.75, 28.5], [-7.97, 8.01, 28.77], [-5.26, 8.9, 26.72], [3.79, 7.0, 48.68], [0.37, 5.42, 47.69], [1.05, 2.89, 46.87], [1.84, 7.77, 47.07], [-1.58, 2.74, 46.43], [3.21, 6.19, 45.21], [1.35, 3.25, 44.24], [-1.95, 1.88, 42.84], [3.55, 6.56, 42.48], [-0.52, 4.13, 42.48], [0.9, 6.38, 42.13], [0.96, 2.72, 40.68], [3.8, 6.91, 39.78], [0.6, 5.69, 38.33], [1.21, 3.07, 37.98], [2.03, 7.93, 37.97], [-1.44, 2.88, 37.62], [3.5, 6.52, 36.17], [1.46, 3.41, 35.27], [-1.74, 2.19, 33.82], [3.75, 6.87, 33.47], [-0.31, 4.44, 33.46], [1.11, 6.69, 33.11], [1.3, 3.13, 31.7], [3.89, 6.77, 30.6], [0.67, 5.98, 29.42], [1.72, 3.55, 28.8], [2.14, 8.19, 29.18], [-1.05, 2.92, 29.44], [-1.01, 1.18, 26.79], [0.54, 9.43, 48.68], [-2.89, 7.85, 47.69], [-2.21, 5.32, 46.87], [-1.42, 10.2, 47.07], [-4.83, 5.17, 46.43], [-0.05, 8.63, 45.21], [-1.9, 5.68, 44.24], [-5.2, 4.32, 42.84], [0.29, 9.0, 42.48], [-3.78, 6.56, 42.48], [-2.35, 8.81, 42.13], [-2.3, 5.15, 40.68], [0.54, 9.34, 39.78], [-2.66, 8.12, 38.33], [-2.05, 5.5, 37.98], [-1.23, 10.37, 37.97], [-4.69, 5.32, 37.62], [0.25, 8.95, 36.17], [-1.79, 5.84, 35.27], [-5.0, 4.63, 33.82], [0.5, 9.31, 33.47], [-3.57, 6.87, 33.46], [-2.15, 9.12, 33.11], [-2.18, 5.37, 31.77], [0.43, 9.57, 30.69], [-2.67, 8.11, 29.27], [-1.95, 5.41, 29.01], [-1.58, 10.57, 28.91], [-4.66, 5.24, 28.79], [0.06, 8.84, 27.08]], "relaxed_positions_A": [[-0.8, 8.05, 7.32], [-3.82, 10.04, 7.99], [-5.05, 8.93, 8.37], [-2.72, 10.58, 8.95], [-1.26, 10.05, 9.1], [-3.02, 11.89, 9.77], [-4.34, 8.31, 9.75], [-6.03, 6.36, 10.43], [-7.28, 5.53, 10.98], [-4.84, 7.34, 10.94], [-8.48, 6.47, 11.47], [-0.53, 8.21, 12.18], [-1.92, 11.85, 12.17], [-3.66, 10.03, 12.88], [0.0, 9.12, 13.4], [-2.44, 10.95, 13.4], [-1.22, 10.03, 13.93], [-2.97, 11.86, 14.63], [-4.36, 8.21, 14.63], [-6.11, 6.39, 15.32], [-2.44, 12.77, 15.85], [-4.89, 7.3, 15.85], [-3.66, 13.68, 16.37], [-0.53, 8.21, 17.07], [-1.92, 11.86, 17.07], [-3.66, 10.03, 17.76], [0.0, 9.12, 18.29], [-2.44, 10.95, 18.29], [-1.22, 10.03, 18.82], [-2.97, 11.86, 19.51], [-4.36, 8.21, 19.51], [-6.11, 6.39, 20.21], [-2.44, 12.77, 20.73], [-4.89, 7.3, 20.73], [-8.55, 6.4, 21.26], [-0.46, 8.29, 21.93], [-2.01, 11.86, 22.01], [-3.59, 9.91, 22.86], [0.09, 9.22, 23.12], [-2.42, 10.94, 23.29], [-1.13, 10.07, 23.74], [-2.89, 11.81, 24.56], [-4.66, 7.82, 24.14], [-6.22, 6.25, 25.7], [-2.64, 12.6, 25.96], [-4.94, 7.2, 25.59], [-3.94, 13.61, 26.19], [-2.67, 11.75, 27.31], [-5.68, 8.05, 7.32], [1.07, 2.74, 7.99], [-0.17, 1.63, 8.37], [2.17, 3.28, 8.95], [-6.15, 10.05, 9.1], [1.86, 4.59, 9.77], [0.54, 1.02, 9.75], [3.74, 6.36, 10.43], [2.49, 5.53, 10.98], [-9.73, 7.34, 10.94], [1.29, 6.47, 11.47], [-5.41, 8.21, 12.18], [2.97, 4.55, 12.17], [1.22, 2.74, 12.88], [-4.89, 9.12, 13.4], [-7.33, 10.95, 13.4], [-6.11, 10.03, 13.93], [1.92, 4.56, 14.63], [0.53, 0.91, 14.63], [3.66, 6.39, 15.32], [2.44, 5.47, 15.85], [0.0, 0.0, 15.85], [1.22, 6.39, 16.37], [-5.41, 8.21, 17.07], [2.97, 4.56, 17.07], [1.22, 2.74, 17.76], [-4.89, 9.12, 18.29], [-7.33, 10.95, 18.29], [-6.11, 10.03, 18.82], [1.92, 4.56, 19.51], [0.53, 0.91, 19.51], [3.66, 6.39, 20.21], [2.44, 5.47, 20.73], [0.0, 0.0, 20.73], [1.22, 6.39, 21.25], [-5.46, 8.33, 21.81], [2.91, 4.6, 22.03], [1.26, 2.68, 22.64], [-4.93, 9.06, 23.14], [-7.33, 10.92, 23.23], [-6.07, 10.03, 23.7], [1.88, 4.32, 24.58], [0.49, 0.8, 24.3], [3.57, 6.19, 24.9], [2.44, 5.33, 25.75], [4.72, 7.17, 25.41], [1.21, 6.36, 26.05], [2.97, 4.74, 27.13], [-0.8, 0.76, 7.32], [1.07, 10.04, 7.99], [-0.17, 8.93, 8.37], [-2.72, 3.28, 8.95], [-1.26, 2.75, 9.1], [-3.02, 4.59, 9.77], [0.54, 8.31, 9.75], [-1.14, 6.36, 10.43], [-2.4, 5.53, 10.98], [0.04, 7.34, 10.94], [-3.59, 6.47, 11.47], [-0.53, 0.91, 12.18], [-1.92, 4.55, 12.17], [1.22, 10.03, 12.88], [0.0, 1.82, 13.4], [-2.44, 3.65, 13.4], [-1.22, 2.74, 13.93], [-2.97, 4.56, 14.63], [0.53, 8.21, 14.63], [-1.22, 6.39, 15.32], [-2.44, 5.47, 15.85], [0.0, 7.3, 15.85], [-3.66, 6.39, 16.37], [-0.53, 0.91, 17.07], [-1.92, 4.56, 17.07], [1.22, 10.03, 17.76], [0.0, 1.82, 18.29], [-2.44, 3.65, 18.29], [-1.22, 2.74, 18.82], [-2.97, 4.56, 19.51], [0.53, 8.21, 19.51], [-1.22, 6.39, 20.21], [-2.44, 5.47, 20.73], [0.0, 7.3, 20.73], [-3.67, 6.38, 21.28], [-0.57, 0.94, 21.91], [-1.83, 4.61, 21.95], [-3.63, 2.93, 22.66], [-0.0, 1.82, 23.13], [-2.36, 3.76, 23.22], [-1.18, 2.75, 23.7], [-2.74, 4.72, 24.43], [0.75, 8.28, 24.27], [-1.27, 6.84, 25.1], [-2.28, 5.66, 25.69], [0.17, 7.41, 25.49], [-3.63, 6.48, 26.12], [-1.64, 4.94, 26.92], [-2.74, 11.84, 48.7], [-6.16, 10.26, 47.7], [-5.48, 7.74, 46.89], [-4.69, 12.62, 47.08], [-8.11, 7.59, 46.44], [-3.32, 11.04, 45.22], [-5.18, 8.1, 44.26], [-8.48, 6.73, 42.86], [-2.98, 11.41, 42.5], [-7.05, 8.98, 42.5], [-5.63, 11.23, 42.14], [-5.57, 7.57, 40.7], [-2.73, 11.76, 39.79], [-5.93, 10.54, 38.35], [-5.32, 7.92, 37.99], [-4.5, 12.78, 37.99], [-7.97, 7.73, 37.63], [-3.03, 11.37, 36.19], [-5.07, 8.26, 35.28], [-8.27, 7.04, 33.84], [-2.78, 11.72, 33.48], [-6.84, 9.29, 33.48], [-5.42, 11.54, 33.12], [-5.51, 7.63, 31.85], [-2.74, 12.19, 30.69], [-5.49, 10.48, 29.64], [-5.37, 7.78, 29.26], [-4.52, 12.75, 28.49], [-7.97, 8.01, 28.73], [-5.26, 8.9, 26.71], [3.77, 6.98, 48.7], [0.35, 5.4, 47.7], [1.03, 2.88, 46.89], [1.82, 7.75, 47.08], [-1.59, 2.72, 46.44], [3.19, 6.18, 45.22], [1.34, 3.23, 44.26], [-1.97, 1.87, 42.86], [3.53, 6.55, 42.5], [-0.54, 4.11, 42.5], [0.88, 6.36, 42.14], [0.94, 2.7, 40.7], [3.78, 6.89, 39.79], [0.58, 5.67, 38.35], [1.19, 3.05, 37.99], [2.01, 7.92, 37.99], [-1.46, 2.87, 37.63], [3.49, 6.5, 36.19], [1.44, 3.4, 35.28], [-1.76, 2.18, 33.84], [3.74, 6.86, 33.48], [-0.33, 4.42, 33.48], [1.09, 6.67, 33.12], [1.31, 3.15, 31.69], [3.89, 6.76, 30.58], [0.67, 6.01, 29.36], [1.73, 3.56, 28.83], [2.13, 8.22, 29.24], [-1.04, 2.92, 29.4], [-1.03, 1.15, 26.79], [0.52, 9.41, 48.7], [-2.91, 7.83, 47.7], [-2.23, 5.31, 46.89], [-1.43, 10.18, 47.08], [-4.85, 5.16, 46.44], [-0.06, 8.61, 45.22], [-1.92, 5.67, 44.26], [-5.22, 4.3, 42.86], [0.27, 8.98, 42.5], [-3.79, 6.55, 42.5], [-2.37, 8.79, 42.14], [-2.32, 5.13, 40.7], [0.53, 9.32, 39.79], [-2.68, 8.1, 38.35], [-2.07, 5.49, 37.99], [-1.25, 10.35, 37.99], [-4.71, 5.3, 37.63], [0.23, 8.94, 36.19], [-1.81, 5.83, 35.28], [-5.02, 4.61, 33.84], [0.48, 9.29, 33.48], [-3.59, 6.85, 33.48], [-2.17, 9.1, 33.12], [-2.17, 5.39, 31.75], [0.41, 9.6, 30.69], [-2.67, 8.11, 29.2], [-1.96, 5.41, 29.0], [-1.6, 10.58, 28.92], [-4.67, 5.23, 28.74], [0.07, 8.85, 27.06]], "largest_force_eV_per_A": 0.074}, "notes_on_the_results": {"warnings": ["Alone, the slab of SiO₂ has states deep in its gap, as a face that isn't fully reconstructed does. Its bare levels, the dipole and the work may therefore be far from a real surface's, and so may the line-up where the crystals hardly bond.", "The joined cell has rearranged, moving an atom of Cl in CaCl₂ by 3.7 Å, and another search could end elsewhere.", "The crystals have begun to react or mix, and the values include that. These atoms have lost at least half of their shortest bonds to their own crystal, and are bonded to the other: 2 Cl of CaCl₂ (from Ca to Si).", "Alone, the slab of SiO₂ has rearranged, moving an atom of O by 2.1 Å. Its bare levels are that slab's, and the work is measured against it.", "Alone, the slab of CaCl₂ has rearranged, moving an atom of Cl by 1.3 Å. Its bare levels are that slab's, and the work is measured against it.", "The method joins the film to the table's slab again only where under 0.5 J/m² of work is left, so this joined cell is the search's own, and may not be the lowest. A lower one would have a higher work, and could have another line-up and dipole.", "The comparison with measurements had each search's own bare slabs and joined cell, so it doesn't test a work that is found this way."]}, "run_times": ["structure search with the learned potential PET-MAD and D3 (234 atoms): 1,105 s on 16 vCPUs (AMD EPYC).", "r²SCAN+rVV10 potentials and edges of a bulk crystal in our DFT code, 2 runs (6 atoms): 4 to 6 s each on 16 vCPUs (AMD EPYC).", "HSE06 band edges of a bulk crystal in our DFT code, 2 runs (6 atoms): 8 s each on 16 vCPUs (AMD EPYC).", "r²SCAN+rVV10 relaxation of a slab in our DFT code, 3 runs (90 to 234 atoms): 35 to 635 s each on 16 vCPUs (AMD EPYC).", "r²SCAN+rVV10 single point of a slab in our DFT code, 3 runs (90 to 234 atoms): 48 to 412 s each on 16 vCPUs (AMD EPYC).", "r²SCAN+rVV10 single point of the table's slab in our DFT code (144 atoms): 62 s on 16 vCPUs (AMD EPYC).", "HSE06 band edges of SiO₂, at listed points and over the zone, in our DFT code (6 atoms): 9 s on 16 vCPUs (AMD EPYC).", "HSE06 band edges of CaCl₂, at listed points and over the zone, in our DFT code (6 atoms): 10 s on 16 vCPUs (Intel Xeon)."]}